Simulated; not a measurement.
{"property": "how strain changes a point defect's energies", "host": "wurtzite AlN", "formula": "AlN", "defect": "C on a site of N paired with Ga on a site of Al", "symbol": "C_N–Ga_Al", "method": "Plane-wave PAW DFT, in a supercell of 300 sites with one k-point at Γ, Gaussian smearing of 0.01 eV and no symmetry, at 0 K and without vibrations, dispersion or spin–orbit coupling. Each charge starts from its own lowest site, structure and spin, which a search of many sites, rebonded shapes and random moves had found in r²SCAN and HSE06, without strain and with an older build. HSE06 relaxed the atoms to 0.005 eV/Å without strain, and to 0.01 at each strain of the series. DD-r²SCAN and r²SCAN each moved the atoms again, without strain. Each method has its own lattice and elastic constants, and its cutoff's middle is 510 eV in HSE06, 570 eV in DD-r²SCAN and 570 eV in r²SCAN. DD-r²SCAN is a dielectric-dependent global hybrid on r²SCAN, whose 23.6% of exact exchange is the inverse of r²SCAN's optical permittivity. G₀W₀ gives only the slope of the host's gap, on r²SCAN's orbitals and lattice and among 6×6×2 k-points, and warned that its gap or screening isn't converged. Each relaxed cell was searched for lower electronic states, with an open shell's net spin held. A strained one starts from the unstrained structure and magnetic order, so another form may come lower under strain. Dipoles come from the stress less the perfect supercell's, averaged over the defect's own symmetry. Charged formation energies have Kumagai and Oba's correction, with r²SCAN's static permittivity and its slope in the strain. Their dipoles take the band edge's own slope, in place of the program's estimated offset.", "known_error": "Against measurements, and as a share of their mean size, HSE06 missed the volumes of 12 dopants in Si, Ge, GaAs and diamond by 20% on average, the pressure shifts of 16 levels in Si, Ge, GaAs and InP by 19%, and the traceless dipoles of 6 defects in Si and diamond by 26%, with every clear sign right. Most of those levels' shifts are largely the band's own. No other host was checked, and so no oxide or nitride.", "definitions": "Strain and stress are positive in tension. The conventional cell's a lies along x and its b in the plane of x and y, and tensors are listed as xx, yy, zz, yz, xz and xy. The elastic dipole is minus the formation energy's slope in the strain, with the atoms' chemical potentials fixed. The relaxation volume is that energy's slope in the pressure, where 1 Å³ is 6.24 meV/GPa. It's the crystal's change of volume at a fixed number of sites. An atom's listed neighbours are only its nearest, and may leave out bonds that are over about a tenth longer. A charged defect's values depend on where its electrons go, and have the Fermi level tied to the valence band's top unless they name the conduction band. Where a strain splits either edge, dipoles and slopes take its mean, while the series takes the highest valence state and the lowest conduction one. Under biaxial strain the crystal is a film on the named plane with a free face, and under uniaxial stress a bar along the named direction with free sides, both by linear elasticity. Slopes are for the printed orientation under each equivalent plane or direction. The series takes at each sign the one that lowers the energy most, as if the defect could turn. Each charge is oriented and turned by itself, so the difference of two charges' printed slopes needn't be a level's. The values hold only for the printed form and its copies under the host's symmetry. Any form on an unlike site or along an unlike bond (basal instead of along c, or the reverse) wasn't strained, though it can lie close in energy and have slopes of the other sign.", "notes": ["By the search it can also take the charge +5, at which it wasn't strained.", "In DD-r²SCAN the dipole of the charge +1 has other axes than in HSE06, so that state has turned or taken another distortion.", "At a biaxial strain of -2% in HSE06, the charge +1 may have changed its form, as an atom moved 0.18 Å and its energy is 67 meV lower than the stresses account for."], "host_crystal": {"space_group": "P6_3mc", "a_b_c_Å": {"HSE06": [3.105, 3.105, 4.968], "DD-r²SCAN": [3.094, 3.094, 4.951], "r²SCAN": [3.107, 3.107, 4.979]}, "volume_per_atom_Å3": {"HSE06": 10.37, "DD-r²SCAN": 10.26, "r²SCAN": 10.41}, "bulk_modulus_GPa": {"HSE06": 212, "DD-r²SCAN": 220, "r²SCAN": 210}, "elastic_constants_in_HSE06_GPa": {"C11": 406, "C12": 140, "C13": 110, "C33": 381, "C44": 123, "C66": 133}, "band_gap_eV": {"HSE06": 5.62, "DD-r²SCAN": 6.79, "r²SCAN": 4.91}, "gap_under_pressure_meV_per_GPa": {"HSE06": 43.7, "DD-r²SCAN": 43.8, "r²SCAN": 42.1, "G₀W₀": 47.5}, "dipole_to_add_per_unit_charge_for_the_conduction_band_in_HSE06_eV": [12.2, 12.2, 4.4, 0.0, 0.0, 0.0]}, "states": [{"charge": 1, "net_spin_μB": 2, "structure_in_HSE06": {"point_group_within_0.04_Å": "1", "in_words": "One Ga has 3 N at 1.90 to 1.94 Å and 1 C at 1.98 Å, and lies on a site of Al, which in the perfect crystal has 4 neighbours at a mean 1.89 Å. One C has 1 Ga at 1.98 Å and 3 Al at 1.99 to 2.15 Å, and lies on a site of N, which in the perfect crystal has 4 neighbours at a mean 1.89 Å. The largest moments, in μB, are 1.01 on C, 0.12 on Al and 0.11 on Al.", "nearest_atoms_Å": ["Ga 0.79 -0.52 0.29", "C -0.79 0.52 -0.28", "N 0.74 -2.31 -0.35", "N 2.31 0.49 -0.34", "N 0.72 -0.43 2.23", "Al -0.88 2.42 0.29", "Al -2.52 -0.49 0.31", "Al -0.82 0.48 -2.43"]}, "Bader_charges_and_volumes_in_HSE06": "Ga +1.60 e and 9.0 Å³; C -1.69 e and 17.0 Å³; the perfect host's Al +2.48 e and 3.7 Å³; the perfect host's N -2.48 e and 17.0 Å³", "elastic_dipole_eV": {"HSE06": [4.4, 7.7, 12.2, 0.0, -0.3, -2.3], "DD-r²SCAN": [7.8, 4.8, 12.6, -0.1, 0.1, -2.6], "r²SCAN": [4.2, 7.3, 12.0, -0.1, -0.3, -2.4]}, "relaxation_volume_Å3": {"HSE06": 6.3, "DD-r²SCAN": 6.3, "r²SCAN": 6.2}, "relaxation_volume_with_the_Fermi_level_at_the_conduction_band_Å3": {"HSE06": 13.3, "DD-r²SCAN": 13.3, "r²SCAN": 12.9}, "slopes_of_the_formation_energy": {"meV_per_%_of_biaxial_strain": {"(0 0 1)": {"HSE06": -51, "DD-r²SCAN": -54, "r²SCAN": -48}}, "meV_per_%_of_strain_under_uniaxial_stress": {"[1 0 0]": {"HSE06": 3, "DD-r²SCAN": -39, "r²SCAN": 3}, "[1 1 0]": {"HSE06": -3, "DD-r²SCAN": 20, "r²SCAN": 0}, "[0 1 0]": {"HSE06": -54, "DD-r²SCAN": -39, "r²SCAN": -54}}}}, {"charge": 0, "net_spin_μB": 1, "structure_in_HSE06": {"point_group_within_0.04_Å": "1", "in_words": "One Ga has 1 C at 1.93 Å and 3 N at 1.95 to 1.96 Å, and lies on a site of Al, which in the perfect crystal has 4 neighbours at a mean 1.89 Å. One C has 1 Ga at 1.93 Å and 3 Al at 1.94 to 2.04 Å, and lies on a site of N, which in the perfect crystal has 4 neighbours at a mean 1.89 Å. The largest moments, in μB, are 0.50 on C and 0.10 on Al.", "nearest_atoms_Å": ["Ga 0.80 -0.47 0.28", "C -0.80 0.47 -0.27", "Al -0.78 2.33 0.24", "N 0.78 -2.31 -0.35", "N 2.38 0.47 -0.35", "Al -2.42 -0.50 0.22", "N 0.78 -0.46 2.23", "Al -0.83 0.46 -2.32"]}, "Bader_charges_and_volumes_in_HSE06": "Ga +1.58 e and 9.0 Å³; C -2.19 e and 17.5 Å³", "elastic_dipole_eV": {"HSE06": [8.9, 9.6, 4.6, 0.0, 1.6, 0.3], "DD-r²SCAN": [8.9, 9.7, 4.8, -0.2, 1.8, 0.4], "r²SCAN": [8.6, 9.3, 4.5, -0.9, 1.5, 0.6]}, "relaxation_volume_Å3": {"HSE06": 5.7, "DD-r²SCAN": 5.5, "r²SCAN": 5.5}, "slopes_of_the_formation_energy": {"meV_per_%_of_biaxial_strain": {"(0 0 1)": {"HSE06": -158, "DD-r²SCAN": -160, "r²SCAN": -154}}, "meV_per_%_of_strain_under_uniaxial_stress": {"[1 0 0]": {"HSE06": -52, "DD-r²SCAN": -52, "r²SCAN": -51}, "[1 1 0]": {"HSE06": -62, "DD-r²SCAN": -64, "r²SCAN": -63}, "[0 1 0]": {"HSE06": -54, "DD-r²SCAN": -55, "r²SCAN": -51}}}}, {"charge": -1, "net_spin_μB": 0, "structure_in_HSE06": {"point_group_within_0.1_Å": "3m", "in_words": "One Ga has 1 C at 1.92 Å and 3 N at 1.98 Å, and lies on a site of Al, which in the perfect crystal has 4 neighbours at a mean 1.89 Å. One C has 3 Al at 1.89 Å and 1 Ga at 1.92 Å, and lies on a site of N, which in the perfect crystal has 4 neighbours at a mean 1.89 Å.", "nearest_atoms_Å": ["Ga 0.00 0.00 -0.96", "C 0.00 0.00 0.96", "Al 0.00 -1.81 1.49", "Al 1.57 0.91 1.49", "Al -1.57 0.91 1.49", "N 0.00 -1.85 -1.65", "N 1.60 0.93 -1.65", "N -1.60 0.93 -1.65"]}, "Bader_charges_and_volumes_in_HSE06": "Ga +1.55 e and 9.2 Å³; C -2.72 e and 18.3 Å³", "elastic_dipole_eV": {"HSE06": [12.1, 12.1, 2.1, 0.0, 0.0, 0.0], "DD-r²SCAN": [12.4, 12.4, 2.1, 0.0, 0.0, 0.0], "r²SCAN": [11.8, 11.8, 1.8, 0.0, 0.0, 0.0]}, "relaxation_volume_Å3": {"HSE06": 6.3, "DD-r²SCAN": 6.2, "r²SCAN": 6.1}, "relaxation_volume_with_the_Fermi_level_at_the_conduction_band_Å3": {"HSE06": -0.7, "DD-r²SCAN": -0.8, "r²SCAN": -0.6}, "slopes_of_the_formation_energy": {"meV_per_%_of_biaxial_strain": {"(0 0 1)": {"HSE06": -231, "DD-r²SCAN": -237, "r²SCAN": -227}}, "meV_per_%_of_strain_under_uniaxial_stress": {"[1 0 0], [1 1 0], [0 1 0]": {"HSE06": -82, "DD-r²SCAN": -84, "r²SCAN": -81}}}}], "levels": [{"transition": "(+1/0)", "above_the_valence_band_eV": {"HSE06": 0.69, "DD-r²SCAN": 1.16, "r²SCAN": 0.26}, "growth_of_its_distance_from_the_valence_band_meV_per_GPa": {"HSE06": -4, "DD-r²SCAN": -5, "r²SCAN": -4}, "growth_of_its_distance_from_the_conduction_band_meV_per_GPa": {"HSE06": 48, "DD-r²SCAN": 49, "r²SCAN": 46}}, {"transition": "(0/-1)", "notes": ["These charges' lowest forms are different centres, on unlike sites, along unlike axes or with their parts exchanged. So this level and its shifts hold only if the defect can move from one to the other."], "above_the_valence_band_eV": {"HSE06": 1.65, "DD-r²SCAN": 2.22, "r²SCAN": 1.2}, "growth_of_its_distance_from_the_valence_band_meV_per_GPa": {"HSE06": 4, "DD-r²SCAN": 4, "r²SCAN": 4}, "growth_of_its_distance_from_the_conduction_band_meV_per_GPa": {"HSE06": 40, "DD-r²SCAN": 40, "r²SCAN": 38}}], "agreement_of_the_methods": "Each of the defect's volumes and slopes has 3 methods. Of the 19 that aren't close to zero, they differ on the sign of 2 (the uniaxial slope for the charge +1 on [1 0 0] and the uniaxial slope for the charge +1 on [1 1 0]), and their range is a median 4% of the largest size. They agree on the order of the charges' volumes.", "series_in_HSE06": {"hydrostatic_pressure": {"volume_change_%": [-1.5, 0.0, 1.5], "pressure_GPa": [3.27, 0.0, -3.08], "band_gap_eV": [5.761, 5.623, 5.485], "charge_+1": {"change_in_formation_energy_meV": [127, 0, -125], "the_same_at_the_conduction_band_meV": [265, 0, -262], "mean_distance_from_Ga_to_its_3_nearest_N_Å": [1.917, 1.926, 1.935], "mean_distance_from_C_to_its_1_nearest_Ga_Å": [1.973, 1.982, 1.99]}, "charge_0": {"change_in_formation_energy_meV": [113, 0, -111], "mean_distance_from_Ga_to_its_1_nearest_C_Å": [1.924, 1.932, 1.94], "mean_distance_from_C_to_its_1_nearest_Ga_Å": [1.924, 1.932, 1.94]}, "charge_-1": {"change_in_formation_energy_meV": [125, 0, -124], "mean_distance_from_Ga_to_its_1_nearest_C_Å": [1.913, 1.92, 1.927], "mean_distance_from_C_to_its_3_nearest_Al_Å": [1.878, 1.887, 1.895]}, "(+1/0)_above_the_valence_band_eV": [0.68, 0.694, 0.707], "(0/-1)_between_different_centres_above_the_valence_band_eV": [1.665, 1.653, 1.64]}, "biaxial_strain_on_(0 0 1)": {"strain_%": [-2.0, -1.0, 0.0, 1.0, 2.0], "stress_GPa": [-10.51, -5.05, 0.0, 4.65, 8.92], "volume_change_per_unit_strain": 1.42, "band_gap_eV": [6.014, 5.84, 5.623, 5.405, 5.189], "rise_of_the_valence_top_beyond_its_mean_slope_meV": [28, -2, 0, -4, -15], "charge_+1": {"change_in_formation_energy_meV": [-10, 47, 0, -55, -119], "the_same_at_the_conduction_band_meV": [381, 264, 0, -273, -553], "mean_distance_from_Ga_to_its_3_nearest_N_Å": [1.895, 1.918, 1.926, 1.935, 1.944], "mean_distance_from_C_to_its_1_nearest_Ga_Å": [2.046, 1.968, 1.982, 1.991, 2.001]}, "charge_0": {"change_in_formation_energy_meV": [255, 150, 0, -158, -311], "mean_distance_from_Ga_to_its_1_nearest_C_Å": [1.956, 1.93, 1.932, 1.945, 1.958], "mean_distance_from_C_to_its_1_nearest_Ga_Å": [1.956, 1.93, 1.932, 1.945, 1.958]}, "charge_-1": {"change_in_formation_energy_meV": [434, 233, 0, -227, -447], "mean_distance_from_Ga_to_its_1_nearest_C_Å": [1.908, 1.913, 1.92, 1.926, 1.932], "mean_distance_from_C_to_its_3_nearest_Al_Å": [1.865, 1.876, 1.887, 1.898, 1.91]}, "(+1/0)_above_the_valence_band_eV": [0.96, 0.797, 0.694, 0.591, 0.502], "(0/-1)_between_different_centres_above_the_valence_band_eV": [1.831, 1.736, 1.653, 1.584, 1.517]}, "uniaxial_stress_along_[1 0 0]_unless_another_is_named": {"strain_%": [-1.0, 0.0, 1.0], "stress_GPa": [-3.53, 0.0, 3.35], "volume_change_per_unit_strain": 0.51, "band_gap_eV": [5.698, 5.623, 5.544], "charge_+1": {"direction": ["[1 0 0]", null, "[0 1 0]"], "change_in_formation_energy_meV": [-28, 0, -54], "the_same_at_the_conduction_band_meV": [48, 0, -133], "mean_distance_from_Ga_to_its_3_nearest_N_Å": [1.913, 1.926, 1.929], "mean_distance_from_C_to_its_1_nearest_Ga_Å": [2.036, 1.982, 1.987]}, "charge_0": {"direction": ["[1 0 0]", null, "[1 1 0]"], "change_in_formation_energy_meV": [46, 0, -63], "mean_distance_from_Ga_to_its_1_nearest_C_Å": [1.93, 1.932, 1.935], "mean_distance_from_C_to_its_1_nearest_Ga_Å": [1.93, 1.932, 1.935]}, "charge_-1": {"change_in_formation_energy_meV": [82, 0, -82], "mean_distance_from_Ga_to_its_1_nearest_C_Å": [1.918, 1.92, 1.922], "mean_distance_from_C_to_its_3_nearest_Al_Å": [1.883, 1.887, 1.891]}, "(+1/0)_above_the_valence_band_eV": [0.768, 0.694, 0.685], "(0/-1)_between_different_centres_above_the_valence_band_eV": [1.688, 1.653, 1.633]}}, "run_times": ["HSE06 relaxation and search for lower states of the perfect supercell, in the DFT code (300 atoms): 30 s on one H100.", "HSE06 relaxation and search for lower states, in the DFT code, 4 runs (300 atoms): 34 to 70 s each on one H100.", "HSE06 relaxations and searches for lower states under strain of the perfect supercell, in the DFT code, 5 runs (300 atoms): 50 to 97 s each on one H200.", "HSE06 relaxations and searches for lower states under strain, in the DFT code, 3 runs (300 atoms): 204 to 292 s each on one H100.", "DD-r²SCAN relaxation and search for lower states of the perfect supercell, in the DFT code (300 atoms): 43 s on one H200.", "DD-r²SCAN relaxation and search for lower states, in the DFT code, 3 runs (300 atoms): 45 to 79 s each on one H100.", "r²SCAN relaxation and search for lower states of the perfect supercell, in the DFT code (300 atoms): 66 s on 16 vCPUs (AMD EPYC).", "r²SCAN relaxation and search for lower states, in the DFT code, 3 runs (300 atoms): 149 to 334 s each on 16 vCPUs (AMD EPYC 9755)."]}